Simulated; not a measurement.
{"formula": "Sr3Gd4O9", "space_group": "R3", "property": "orbital make-up of the electronic states", "method": {"name": "r²SCAN, with Löwdin's projections of the states", "program": "our DFT code", "known_error": "In our tests on 61 crystals, our DFT code and VASP agreed within 0.05 eV on a centre and 1 point on a share nine times in ten, but another choice of orbitals often changes a share by 10 to 60% of itself, and typically moves a centre by 0.1 eV, or by 0.3 for an early metal's d and 0.7 for a metal's p."}, "notes": ["Our DFT code projects the states on free atoms' orbitals, made orthogonal by Löwdin's method, and our own script averages over energy, so counts and shares are approximate.", "A shell's centre is the mean energy of the middle 80% of its filled states, over all its element's atoms, and its marks are the means around their 10% and 90% points. Its count includes its share of the bonds, so a formally empty shell has one too.", "What a shell has below the lowest energy that is counted, as in the 2s bands of N, O and F, is left out, so its count can be short.", "r²SCAN puts Gd's filled 4f states about 3 eV too high, and its empty ones too low.", "Energies are from the valence-band top, and states are counted down to −12 eV. A shell may have gaps between its marks, so its centre is a mean and needn't be a level. Weight in a distant band can pull a mark far out, and the centre too.", "The shares of the highest filled and the lowest empty state are means over any states that are degenerate with them. Those within 0.3 eV can differ, since a flatter band nearby can outweigh that state.", "The empty d shell of Sr is projected on for the shares, and not for the counts.", "The d shells of Sr and Gd are wide enough to take in part of the neighbours' states, so their weight in the filled states can be too high.", "These states are calculated without spin–orbit coupling, which would split Gd 4f.", "The remaining notes are on the crystal's structure and ground state.", "The gap in r²SCAN is typically 20 to 30% too narrow, by our tests.", "r²SCAN can choose the wrong magnetic order, or give one to a crystal that really has none."], "caution": "Some of these results are doubtful; see the notes after them.", "values": {"filled_shells": {"Gd 5d": {"electrons_per_atom": 1.3, "centre_eV": -2.01, "lower_mark_eV": -2.7, "upper_mark_eV": -1.0}, "Gd 4f": {"electrons_per_atom": 7.1, "centre_eV": -1.98, "lower_mark_eV": -2.6, "upper_mark_eV": -1.0}, "O 2p": {"electrons_per_atom": 5.0, "centre_eV": -1.43, "lower_mark_eV": -2.5, "upper_mark_eV": -0.4}}, "shares_within_0.3_eV_of_the_valence_band_top_percent": {"O 2p": 77, "Gd 4f": 17, "Gd 5d": 2, "Sr 4d": 1, "the rest": 4}, "shares_within_0.3_eV_of_the_conduction_band_bottom_percent": {"Gd 4f": 19, "Gd 5d": 8, "Sr 4d": 7, "O 2p": 6, "the rest": 60}, "shares_of_the_highest_filled_state_percent": {"O 2p": 80, "Gd 4f": 16, "Gd 5d": 1, "the rest": 3}, "shares_of_the_lowest_empty_state_percent": {"Gd 4f": 15, "Gd 5d": 7, "Sr 4d": 6, "O 2p": 4, "the rest": 69}}, "structure": {"cell": {"a": 6.008, "c": 25.688}, "sites": [["Sr", "3a", 0, 0, 0], ["Sr", "3a", 0, 0, 0.1771], ["Sr", "3a", 0, 0, 0.5693], ["Gd", "3a", 0, 0, 0.3076], ["Gd", "3a", 0, 0, 0.4333], ["Gd", "3a", 0, 0, 0.7433], ["Gd", "3a", 0, 0, 0.8717], ["O", "9b", 0.0201, 0.6239, 0.0361], ["O", "9b", 0.0665, 0.3369, 0.9226], ["O", "9b", 0.0713, 0.732, 0.4825]], "relaxed_in": "r²SCAN", "starting_structure": "a guess, made by putting other elements into a known structure and scaling its cell"}, "ground_state": {"method": "r²SCAN", "program": "our DFT code", "energy_above_hull_meV_per_atom": 75, "magnetic_order": "ferrimagnetic", "kind_of_order_is_decided_in_this_method": false}, "notes_on_the_results": {"notes": ["The rest of the states lies in shells that aren't named, such as most elements' outer s, or in no orbital, as between the atoms. At the conduction-band bottom it is so large that the named shells are a poor description. Most metals' empty p shells aren't projected on, so their neighbours' counts and shares take in part of that weight.", "The remaining notes are on the crystal's structure and ground state.", "The magnetic order is undecided, since the lowest states are too close to rank with confidence. Its opposed Gd moments are equal, as in an antiferromagnet, and it counts as ferrimagnetic only because no symmetry relates their sites."]}, "run_times": {"this_property": ["Our DFT code, r²SCAN single point with density of states, 2 runs (16 atoms, 5×5×5 k-mesh, 11×11×11 k-mesh for the density of states, spin-polarised): 2.5 to 2.8 min each on 16 vCPUs (AMD EPYC).", "Of these, the runs added for the analysis of the shells (methods run: r²SCAN) used 40 vCPU-minutes.", "Of these, the runs added for the analysis of the band edges (methods run: r²SCAN) used 45 vCPU-minutes.", "A calculation may also rest on runs that weren't added for it."]}}